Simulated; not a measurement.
{"property": "nucleation of a metal on a surface: a small cluster, flat against heaped", "metal": "Ir", "atoms": 2, "substrate": "monolayer MoSe₂", "series": ["Ir clusters on monolayer MoSe₂, by the number of atoms", "Clusters of 2 atoms on monolayer MoSe₂, by the metal", "Clusters of 2 Ir atoms, by the substrate"], "slab": "It's one free-standing layer. Its cell has 48 atoms.", "method": "Plane-wave PAW DFT, with a dipole correction, a 2×2 k-mesh and 0.03 eV of Gaussian smearing, from which the energies are extrapolated to none. r²SCAN+rVV10 (cutoff 570 eV) chose the structures. PBEsol (420 eV) and rev-vdW-DF2 (420 eV) relaxed those again wherever they give a value, with no wider search. Each of these has its own lattice constant. HSE06+D3(BJ) (420 eV) gives single points on r²SCAN+rVV10's structures. In the DFT code each final energy had a search for lower electronic states with collinear spins, which doesn't try every magnetic order. There is no spin–orbit, zero-point or thermal term, and no vibrations were calculated. The free atom is in each method's lowest state, which needn't be the real atom's.", "search": "The learned potentials PET-MAD-S v1.6.0 and PET-OMat-S v1.0.0 (with D3) and a third one relaxed 350 random, grown and altered starts, and any that split or came within 4.3 Å of its periodic image was dropped. r²SCAN+rVV10 at 450 eV on a 1×1 k-mesh shifted off Γ began to relax 20 of their low structures, and went on with 6, of which 3 had the full settings. A potential also chose some of the relaxations' steps, but every structure here ends on DFT's own forces (at most 0.06 eV/Å, or 0.08 in the other relaxed methods).", "definitions": "A cluster is heaped if an atom sits on top of others, or stands over 1.2 Å above one and clearly further from the slab, so an upright one counts. Any other is called flat, and can be tilted, puckered or even three-dimensional. Either may be a saddle. One under which a bond of the slab has parted counts apart, as reacted. Reactions, alloying and defects weren't searched for. But for their difference, the energies are of the lower of flat and heaped, and a positive binding is a gain.", "known_errors": "This method missed our own marks against measurements. In r²SCAN+rVV10, dimers' binding on metals had a median error of 47% (0.09 eV; always guessing the measured median gives 34%), too strong in 6 of 14, with the right sign in 10 of 11 changes over 0.1 eV. Lone atoms' binding, nearly all on metals, had a median error of 26% (0.53 eV; always guessing the measured median gives 15%), too strong in 21 of 26, with the right sign in 48 of 62 changes over 0.1 eV. Whether the flat cluster of six is the lower gave the observed wetting in 50 of 59 pairs, and wrongly said 'wets' in 9 and 'does not wet' in 0, while guessing that metals alone are wetted gets 50. No nitride, silica or passivated face was among these. A search of twice the effort from another seed, on 25 random pairs of this sort, ended over 0.1 eV lower for 8 of 129 structures and as much higher for 1 (by at most 1.2 eV, or 11% of that one's binding against free atoms). It found 6 forms that the first hadn't, and missed 3. With a denser mesh (and a metal one layer thicker) or a wider sheet, the binding per atom of 12 clusters of four against free atoms moved by at most 0.09 eV (2%). Heaped less flat moved by at most 0.11 eV (10% of its mean size), but for one case whose new search missed the lowest heap, by 2.0 eV.", "doubts": ["Some of these results are doubtful; see the notes after them."], "note": "Its flat form's atoms differ in height by 0.9 Å, so that form isn't a level layer.", "energies_eV": {"heaped less flat, for the whole cluster (positive if flat is lower)": {"r²SCAN+rVV10": -0.13, "PBEsol": 0.14, "rev-vdW-DF2": -0.05, "HSE06+D3(BJ)": 0.08}, "binding per atom, against lone adatoms": {"r²SCAN+rVV10": 0.45, "PBEsol": 0.29, "rev-vdW-DF2": 0.4, "HSE06+D3(BJ)": 0.32}, "binding of the last atom, against a lone adatom": {"r²SCAN+rVV10": 0.9, "PBEsol": 0.59, "rev-vdW-DF2": 0.8, "HSE06+D3(BJ)": 0.64}, "energy per atom over the bulk metal": {"r²SCAN+rVV10": 4.24, "PBEsol": 4.33, "rev-vdW-DF2": 4.15}, "binding per atom, against free atoms": {"r²SCAN+rVV10": 3.34, "PBEsol": 4.05, "rev-vdW-DF2": 3.56, "HSE06+D3(BJ)": 3.17}}, "agreement_on_the_sign": {"heaped less flat, for the whole cluster (positive if flat is lower)": "the methods disagree", "binding per atom, against lone adatoms": "all 4 methods agree"}, "reacted_over_the_lowest_intact_in_r²SCAN+rVV10_eV": -2.92, "structures_in_r²SCAN+rVV10": {"surface_cell_ang": [[13.22, 0.0], [6.61, 11.44]], "flat": {"shape": "a line", "raised_atoms": 0, "distances_between_neighbours_ang": [2.42], "each_atom's_nearest_in_the_slab_ang": ["Se 2.32, Se 2.32, Se 2.51", "Se 2.42"], "heights_over_the_clean_slab's_highest_atom_but_H_ang": [1.2, 2.15], "largest_move_of_a_slab_atom_but_H_ang": 0.28, "bader_charge_e": -0.11, "atoms'_Hirshfeld_moments_muB": [0.1, 1.5], "moment_of_the_cell_muB": 2.0, "highest_filled_and_lowest_empty_level_on_the_mesh_from_the_vacuum_eV": [-4.92, -4.38], "binding_within_the_cluster_lifted_off_and_frozen_eV": 3.74, "binding_of_that_frozen_cluster_to_the_slab_eV": 2.81, "distance_to_its_periodic_image_ang": 11.4, "atoms_from_its_middle_ang": ["Ir -0.96 0.56 -0.47", "Ir 0.96 -0.56 0.47"], "nearest_slab_atoms_ang": ["Se -1.33 -1.44 -1.59", "Se 0.59 1.87 -1.59", "Se 2.00 -1.15 -1.63", "Se -2.93 1.69 -1.56", "Mo -1.21 0.70 -3.24"]}, "heaped": {"shape": "a line", "raised_atoms": 1, "distances_between_neighbours_ang": [2.29], "each_atom's_nearest_in_the_slab_ang": ["Se 4.10", "Se 2.41, Se 2.41, Se 2.41"], "heights_over_the_clean_slab's_highest_atom_but_H_ang": [3.66, 1.37], "largest_move_of_a_slab_atom_but_H_ang": 0.14, "bader_charge_e": -0.08, "atoms'_Hirshfeld_moments_muB": [2.3, 0.8], "moment_of_the_cell_muB": 4.0, "highest_filled_and_lowest_empty_level_on_the_mesh_from_the_vacuum_eV": [-5.11, -4.61], "binding_within_the_cluster_lifted_off_and_frozen_eV": 3.97, "binding_of_that_frozen_cluster_to_the_slab_eV": 2.71, "distance_to_its_periodic_image_ang": 13.2, "atoms_from_its_middle_ang": ["Ir 0.00 -0.02 1.15", "Ir 0.00 0.02 -1.15"], "nearest_slab_atoms_ang": ["Se 0.00 -2.00 -2.45", "Se -1.75 1.04 -2.45", "Se 1.75 1.04 -2.45", "Mo 0.00 0.03 -4.09"]}, "reacted": {"shape": "a line", "distances_between_neighbours_ang": [2.53], "each_atom's_nearest_in_the_slab_ang": ["Mo 2.29, Se 2.41, Se 2.43, Mo 2.57, Se 2.62", "Mo 2.29, Se 2.41, Se 2.43, Mo 2.56, Se 2.63"], "heights_over_the_clean_slab's_highest_atom_but_H_ang": [-0.23, -0.23], "slab_bonds_parted": {"Mo–Se": 3}, "largest_move_of_a_slab_atom_but_H_ang": 1.73, "bader_charge_e": -0.63, "atoms'_Hirshfeld_moments_muB": [0.0, 0.0], "moment_of_the_cell_muB": 0.0, "highest_filled_and_lowest_empty_level_on_the_mesh_from_the_vacuum_eV": [-5.39, -4.45], "distance_to_its_periodic_image_ang": 10.7, "atoms_from_its_middle_ang": ["Ir 1.27 0.00 0.00", "Ir -1.27 0.00 0.00"], "nearest_slab_atoms_ang": ["Mo 1.76 -1.66 -1.50", "Mo -1.76 -1.67 -1.50", "Se 0.00 -0.65 1.95", "Se -3.62 -0.43 0.43", "Se 3.61 -0.43 0.43", "Mo 0.00 1.71 -1.43", "Se 1.70 2.57 0.31", "Se -1.70 2.57 0.31", "Mo 3.36 1.48 -1.32", "Mo -3.36 1.48 -1.32", "Se 0.00 -0.49 -2.95"]}}, "states_in_HSE06+D3(BJ)": {"flat": {"moment_of_the_cell_muB": 2.0, "highest_filled_and_lowest_empty_level_on_the_mesh_from_the_vacuum_eV": [-5.02, -4.03]}, "heaped": {"moment_of_the_cell_muB": 4.0, "highest_filled_and_lowest_empty_level_on_the_mesh_from_the_vacuum_eV": [-5.34, -4.35]}, "clean slab": {"band_edges_from_the_vacuum_on_a_3x3_mesh_through_Gamma_eV": [-5.72, -3.81]}, "D3's_part_of_heaped_less_flat_which_can_jump_with_coordination_eV": 0.25}, "lone_adatom": {"binding_against_the_free_atom_eV": {"r²SCAN+rVV10": 2.89, "PBEsol": 3.75, "rev-vdW-DF2": 3.15, "HSE06+D3(BJ)": 2.85}, "in_r²SCAN+rVV10": {"each_atom's_nearest_in_the_slab_ang": ["Se 2.33, Se 2.34, Se 2.34"], "heights_over_the_clean_slab's_highest_atom_but_H_ang": [1.14], "largest_move_of_a_slab_atom_but_H_ang": 0.23, "bader_charge_e": -0.07, "atoms'_Hirshfeld_moments_muB": [0.6], "moment_of_the_cell_muB": 1.0, "highest_filled_and_lowest_empty_level_on_the_mesh_from_the_vacuum_eV": [-4.99, -4.67]}}, "free_atom's_unpaired_electrons": {"r²SCAN+rVV10": 3.0, "PBEsol": 3.0, "rev-vdW-DF2": 3.0, "HSE06+D3(BJ)": 3.0}, "bulk_metal_cohesive_energy_eV": {"r²SCAN+rVV10": 7.58, "PBEsol": 8.38, "rev-vdW-DF2": 7.71}, "clean_slab_in_r²SCAN+rVV10": {"band_edges_from_the_vacuum_on_a_3x3_mesh_through_Gamma_eV": [-5.58, -4.01]}, "notes_on_the_results": {"doubts": ["With 1 and 2 Ir a reacted structure lies lower in r²SCAN+rVV10, so the intact ones that the energies use are only metastable.", "The program questioned the state or energy of the heaped cluster in r²SCAN+rVV10 (unconfirmed_state)."]}, "run_times": ["relaxations with a learned potential, and not DFT, 6 runs (49 to 50 atoms): 1 to 10 s each on one shared H100.", "search for a cluster's structures on the learned potential PET-MAD-S v1.6.0, 2 runs (49 to 50 atoms): 73 to 177 s each on 8 vCPUs (Intel Xeon).", "search for a cluster's structures on the learned potential PET-OMat-S v1.0.0, 2 runs (49 to 50 atoms): 77 to 178 s each on 8 vCPUs (Intel Xeon).", "r²SCAN+rVV10 points of a first look at a cluster, in the DFT code, 11 runs (49 to 50 atoms): 118 to 490 s each on 8 vCPUs (AMD EPYC, Intel Xeon).", "r²SCAN+rVV10 points of a first look at a cluster (first steps chosen on PET-MAD-S v1.6.0, corrected to them), in the DFT code, 6 runs (49 to 50 atoms): 146 to 428 s each on 8 vCPUs (AMD EPYC).", "r²SCAN+rVV10 points of a first look at a cluster (first steps chosen on PET-OMat-S v1.0.0, corrected to them), in the DFT code, 9 runs (49 to 50 atoms): 149 to 2,426 s each on 8 vCPUs (AMD EPYC, Intel Xeon).", "r²SCAN+rVV10 points that relax a cluster (first steps chosen on PET-MAD-S v1.6.0, corrected to them), in the DFT code, 3 runs (50 atoms): 59 to 111 s each on 8 vCPUs (AMD EPYC, Intel Xeon).", "r²SCAN+rVV10 points that relax a cluster (first steps chosen on PET-OMat-S v1.0.0, corrected to them), in the DFT code, 4 runs (49 to 50 atoms): 526 to 1,906 s each on 8 vCPUs (AMD EPYC, Intel Xeon).", "r²SCAN+rVV10 points that relax a cluster, with the search for lower states (first steps chosen on PET-MAD-S v1.6.0, corrected to them), in the DFT code, 3 runs (49 to 50 atoms): 515 to 1,551 s each on 16 vCPUs (AMD EPYC, Intel Xeon).", "r²SCAN+rVV10 points that relax a cluster, with the search for lower states (first steps chosen on PET-OMat-S v1.0.0, corrected to them), in the DFT code, 2 runs (49 to 50 atoms): 328 to 1,386 s each on 16 vCPUs (AMD EPYC).", "PBEsol points that relax a cluster, with the search for lower states (first steps chosen on PET-MAD-S v1.6.0, corrected to them), in the DFT code, 2 runs (49 to 50 atoms): 181 to 272 s each on 16 vCPUs (AMD EPYC, AMD EPYC 9755).", "rev-vdW-DF2 points that relax a cluster, with the search for lower states (first steps chosen on PET-MAD-S v1.6.0, corrected to them), in the DFT code, 2 runs (49 to 50 atoms): 162 to 282 s each on 16 vCPUs (AMD EPYC, Intel Xeon).", "HSE06+D3(BJ) single point of a cluster on its slab, with the search for lower states, in the DFT code, 3 runs (49 to 50 atoms): 2,124 to 6,160 s each on 32 vCPUs (AMD EPYC, Intel Xeon).", "r²SCAN+rVV10 single points of a cluster lifted off its slab, with the search for lower states, in the DFT code, 2 runs (2 atoms): 213 to 536 s each on 8 vCPUs (Intel Xeon).", "PBEsol points that relax a cluster, with the search for lower states (first steps chosen on PET-OMat-S v1.0.0, corrected to them), in the DFT code (50 atoms): 777 s on 16 vCPUs (Intel Xeon).", "rev-vdW-DF2 points that relax a cluster, with the search for lower states (first steps chosen on PET-OMat-S v1.0.0, corrected to them), in the DFT code (50 atoms): 2,807 s on 16 vCPUs (Intel Xeon).", "r²SCAN+rVV10 scan of a sheet's lattice constant in the DFT code (3 atoms): 17 s on 8 vCPUs (AMD EPYC).", "r²SCAN+rVV10 relaxation of a clean slab (48 atoms): 261 s on 16 vCPUs (AMD EPYC).", "test of whether clusters break a slab's bonds, on the learned potential PET-MAD-S v1.6.0 (52 atoms): 158 s on 4 vCPUs (AMD EPYC).", "test of whether clusters break a slab's bonds, on the learned potential PET-OMat-S v1.0.0 (52 atoms): 68 s on 4 vCPUs (AMD EPYC).", "drawing of a cluster's random starts, 14 runs (49 to 54 atoms): 1 to 4 s each on 4 vCPUs (AMD EPYC, Intel Xeon).", "PBEsol scan of a sheet's lattice constant in the DFT code (3 atoms): 14 s on 8 vCPUs (AMD EPYC).", "PBEsol relaxation of a clean slab, 2 runs (48 atoms): 10 to 59 s each on 16 vCPUs (AMD EPYC).", "rev-vdW-DF2 scan of a sheet's lattice constant in the DFT code (3 atoms): 22 s on 8 vCPUs (AMD EPYC).", "rev-vdW-DF2 relaxation of a clean slab, 2 runs (48 atoms): 15 to 73 s each on 16 vCPUs (AMD EPYC).", "r²SCAN+rVV10 single point of a clean slab, with the search for lower states, in the DFT code (48 atoms): 726 s on 16 vCPUs (Intel Xeon).", "r²SCAN+rVV10 states of a free atom in the DFT code (1 atoms): 242 s on 8 vCPUs (AMD EPYC).", "r²SCAN+rVV10 relaxation of a bulk metal in the DFT code (1 atoms): 12 s on 8 vCPUs (AMD EPYC).", "r²SCAN+rVV10 single point of a clean slab, for its band edges, in the DFT code (48 atoms): 8 s on one H100.", "PBEsol single point of a clean slab, with the search for lower states, in the DFT code (48 atoms): 48 s on 16 vCPUs (AMD EPYC).", "PBEsol states of a free atom in the DFT code (1 atoms): 30 s on 8 vCPUs (AMD EPYC).", "PBEsol relaxation of a bulk metal in the DFT code (1 atoms): 8 s on 8 vCPUs (AMD EPYC).", "rev-vdW-DF2 single point of a clean slab, with the search for lower states, in the DFT code (48 atoms): 58 s on 16 vCPUs (AMD EPYC).", "rev-vdW-DF2 states of a free atom in the DFT code (1 atoms): 164 s on 8 vCPUs (AMD EPYC).", "rev-vdW-DF2 relaxation of a bulk metal in the DFT code (1 atoms): 7 s on 8 vCPUs (AMD EPYC).", "HSE06+D3(BJ) single point of a clean slab, with the search for lower states, in the DFT code (48 atoms): 37 s on one H200.", "HSE06+D3(BJ) states of a free atom in the DFT code (1 atoms): 198 s on 8 vCPUs (AMD EPYC).", "HSE06+D3(BJ) single point of a clean slab, for its band edges, in the DFT code (48 atoms): 8 s on one H200."]}